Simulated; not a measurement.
{"subject": "a clean grain boundary", "material": "WC (WC type)", "boundary": "(31-42) twin boundary", "method": "Plane-wave PAW DFT in our DFT code, at 0 K, without vibrations or spin–orbit coupling. The cell is a periodic bicrystal of 80 atoms, with two equivalent boundaries about 13 Å apart. r²SCAN relaxed its atoms (to 0.01 eV/Å, from a shaken start in place of the program's test for saddles) and its third vector, with the other two held at r²SCAN's bulk lattice. The boundary's energy is the bicrystal's excess over the perfect crystal, on the same k-points in the plane. The work of separation is the energy to part one boundary into two faces in the same repeat, so it has no plastic work and no larger reconstruction. The faces are as the cut leaves them, and may keep part of the boundary. r²SCAN relaxed the faces on a coarser mesh, and their energy is on the bicrystal's. The values in PBEsol and RPBE are single points on r²SCAN's structures, scaled evenly to each method's own bulk volume. The bicrystal's mesh has 100 k-points, a Gaussian smearing of 0.15 eV is extrapolated to none, and the smooth cutoff's middle is 450 eV in r²SCAN, 450 eV in PBEsol and 450 eV in RPBE. The search for lower electronic states was on for these energies.", "search": "Potentials only proposed the structures. 3,598 trials, many with annealing, varied the grains' slide and the boundary's number of atoms, in repeats of up to 2 coincidence cells, at the crystal's own composition. Most ran on the learned potential NEP89, and the learned potential PET-MAD ranked the best. The first two searches, which were independent, ended on the same energy. r²SCAN relaxed 4 candidates, and this is the lowest that ended soundly, or the simplest within 0.003 J/m² plus 0.7% of it. The cut is the weakest that the potential found among 76 flat and wavy ones, with the two weakest compared in r²SCAN.", "lab_check": "Our energies of conducting compounds' boundaries have no lab check, as we found no usable measurement.", "our_tests": "These are of samples from all our crystals. Of 62 boundaries searched again, about three times as long and from other seeds, 4 fell by 3 to 5% in energy and no other by over 1%. In 30, grains 1.7 times as thick changed the energy by 1.3% on average (at most 6.5%), and the excess volume by 0.03 Å (10% of its mean). Relaxing 13 again, with no symmetry and the program's own tolerances and test for saddles, left 12 within 0.5%, while one grain of the other transformed. On six, VASP's r²SCAN was within 3% of our DFT code's in the work of separation, and in the energy within 4%, or 0.003 J/m² for a twin of 0.02.", "doubts": ["Its work of separation is an upper bound, as a larger repeat or a further search may find a weaker cut."], "geometry": {"relation": "The upper grain is the lower one turned by 180° about the boundary's normal.", "disorientation_deg": 59, "lower_grain's_directions": {"x": "[1-10-1]"}, "r²SCAN_lattice_constants_A": [2.913, 2.913, 2.836], "in_series": ["twins by 180° about the boundary's normal"]}, "boundary_energy_J_m2": {"r²SCAN": 3.815, "PBEsol": 3.833, "RPBE": 3.54}, "work_of_separation_J_m2": {"r²SCAN": 4.68, "PBEsol": 4.99, "RPBE": 3.88}, "agreement": "The methods agree on the sign of the boundary's energy, and span 8% of r²SCAN's value. The methods agree on the sign of the work of separation, and span 24% of r²SCAN's value.", "r²SCAN_plain_faces": {"about": "r²SCAN relaxed the perfect crystal's slab, 14 Å thick or more and in its smallest repeat, at the flat cut on this plane that the potential found weakest. Where the grains' planes differ, it's the mean of their two slabs. The work to those faces is the work of that cleaving less the boundary's energy.", "work_of_cleaving_the_perfect_crystal_J_m2": 8.48, "work_of_separation_to_those_faces_J_m2": 4.67}, "r²SCAN_form": {"about": "A bond joins unlike atoms within 2.75 Å, so any between like atoms go uncounted. An atom is disturbed if its nearest shells, of twelve or more atoms, lie, as a root mean square, over a tenth of the shortest bond from their places in either grain. A hole's radius is the distance from its middle to the nearest nucleus. Counts are for one boundary.", "excess_volume_A3_per_A2": 0.18, "repeat_in_coincidence_cells": 1, "repeat's_area_A2": 33.2, "the_boundary's_plane_is": "no mirror or glide plane", "disturbed_atoms_per_nm2": 45.2, "net_bonds_missing_per_nm2": 9.0, "bonds_cut_in_separation_per_nm2": 21.1, "shortest_distances_A": {"bicrystal": {"C–C": 1.49, "C–W": 2.06, "W–W": 2.47}, "bulk": {"C–C": 2.84, "C–W": 2.2, "W–W": 2.84}}, "roomiest_hole's_radius_A": {"bicrystal": 1.97, "bulk": 1.82}}, "r²SCAN_sites": {"about": "The 12 most disturbed of the boundary's unlike sites, and then the bulk's.", "columns": ["element", "height_over_the_boundary_A", "in_each_repeat", "bonds", "shortest_bond_A", "mean_bond_A", "voronoi_volume_A3", "bader_charge_e"], "rows": [["C", -0.01, 1, 6, 2.06, 2.26, 11.0, -1.39], ["W", -0.69, 1, 5, 2.1, 2.27, 11.4, 0.92], ["W", 0.3, 1, 6, 2.15, 2.27, 11.0, 1.27], ["C", 0.61, 1, 4, 2.07, 2.21, 9.9, -1.0], ["C", -0.55, 1, 5, 2.15, 2.3, 10.1, -1.01], ["W", 1.0, 1, 5, 2.07, 2.14, 10.6, 1.41], ["W", -1.07, 1, 5, 2.06, 2.19, 12.0, 1.45], ["C", 1.32, 1, 6, 2.15, 2.21, 11.0, -1.44], ["W", 1.59, 1, 6, 2.13, 2.24, 11.1, 1.32], ["C", -1.46, 1, 6, 2.14, 2.2, 10.3, -1.45], ["C", -1.9, 1, 6, 2.16, 2.27, 11.6, -1.44], ["W", -1.87, 1, 6, 2.15, 2.2, 10.3, 1.42], ["W", "bulk", null, 6, 2.2, 2.2, 10.4, 1.49], ["C", "bulk", null, 6, 2.2, 2.2, 10.4, -1.49]]}, "r²SCAN_other_forms": [{"repeat_in_coincidence_cells": 1, "boundary_energy_J_m2": 3.893, "excess_volume_A3_per_A2": 0.43}, {"repeat_in_coincidence_cells": 2, "boundary_energy_J_m2": 4.0, "excess_volume_A3_per_A2": 0.32}], "r²SCAN_structure": {"about": "The relaxed bicrystal, in Cartesian Å. One boundary lies at z = 12.72, and the other at about 0.", "cell": [[5.787, 0.0, 0.0], [2.779, 5.738, 0.0], [0.0, 0.0, 25.45]], "atoms": ["W 3.41 1.32 0.30", "C 3.22 3.46 0.61", "W 6.99 3.14 1.00", "C 6.80 5.27 1.32", "W 4.67 4.98 1.59", "C 1.92 1.34 1.96", "W 5.51 1.03 2.10", "C 5.49 3.18 2.61", "W 3.35 2.83 2.79", "C 3.26 5.00 3.21", "W 6.90 4.63 3.40", "C 4.11 1.05 3.82", "W 1.93 0.70 4.05", "C 1.90 2.85 4.46", "W 5.52 2.49 4.67", "C 5.48 4.66 5.09", "W 3.32 4.31 5.30", "C 0.50 0.72 5.72", "W 4.13 0.37 5.92", "C 4.09 2.53 6.33", "W 1.93 2.18 6.55", "C 7.68 4.33 6.98", "W 5.52 3.97 7.17", "C 2.71 0.40 7.59", "W 0.54 0.05 7.81", "C 6.29 2.20 8.24", "W 4.14 1.85 8.41", "C 4.09 4.01 8.82", "W 1.92 3.66 9.08", "C 4.92 0.07 9.52", "W 5.54 5.44 9.64", "C 2.69 1.89 10.04", "W 6.32 1.53 10.35", "C 6.26 3.71 10.83", "W 4.15 3.30 10.85", "C 4.15 5.47 11.26", "W 7.76 5.11 11.65", "W 2.71 1.20 12.03", "C 4.83 1.51 12.18", "C 3.04 3.71 12.71", "W 5.15 4.42 13.02", "C 5.35 2.28 13.34", "W 1.57 2.60 13.73", "C 1.77 0.47 14.04", "W 3.89 0.76 14.31", "C 6.65 4.40 14.68", "W 3.06 4.71 14.82", "C 3.07 2.56 15.34", "W 5.22 2.91 15.51", "C 5.31 0.74 15.94", "W 1.67 1.11 16.13", "C 4.46 4.68 16.54", "W 6.63 5.04 16.77", "C 6.66 2.89 17.19", "W 3.04 3.24 17.39", "C 3.08 1.08 17.81", "W 5.25 1.43 18.03", "C 8.06 5.01 18.44", "W 4.43 5.37 18.64", "C 4.47 3.21 19.06", "W 6.63 3.56 19.28", "C 0.88 1.41 19.70", "W 3.04 1.76 19.89", "C 5.86 5.34 20.31", "W 8.03 5.69 20.54", "C 2.27 3.54 20.97", "W 4.43 3.89 21.14", "C 4.47 1.73 21.55", "W 6.65 2.08 21.81", "C 3.64 5.67 22.25", "W 3.02 0.30 22.37", "C 5.88 3.85 22.77", "W 2.24 4.21 23.08", "C 2.30 2.03 23.55", "W 4.42 2.44 23.58", "C 4.42 0.27 23.99", "W 0.80 0.63 24.38", "W 5.85 4.53 24.76", "C 3.73 4.22 24.90", "C 5.52 2.03 25.44"]}, "run_times": ["search for the boundary's low forms, on the learned potential NEP89 (in LAMMPS) and the learned potential PET-MAD, 4 runs: 840 to 1,096 s each on 16 vCPUs (AMD EPYC, Intel Xeon).", "r²SCAN relaxation of the bulk, in our DFT code (2 atoms): 23 s on 16 vCPUs (AMD EPYC).", "r²SCAN relaxation of one form of the boundary, with single points of it and of the perfect crystal, in our DFT code, 3 runs (76 to 80 atoms): 430 to 846 s each on 16 vCPUs (AMD EPYC 9755, Intel Xeon).", "r²SCAN relaxation of one form of the boundary, with single points of it and of the perfect crystal, in our DFT code (156 atoms): 542 s on 32 vCPUs (AMD EPYC 9755).", "r²SCAN single points of the bicrystal and the perfect crystal, in our DFT code (80 atoms): 786 s on 16 vCPUs (Intel Xeon).", "search for the weakest cut, on the learned potential PET-MAD (80 atoms): 77 s on 16 vCPUs (Intel Xeon).", "r²SCAN relaxation and single point of the cleaved cell, in our DFT code, 2 runs (80 atoms): 869 to 1,950 s each on 16 vCPUs (AMD EPYC, Intel Xeon).", "PBEsol relaxation of the bulk, in our DFT code (2 atoms): 26 s on 16 vCPUs (AMD EPYC).", "PBEsol single points of the bicrystal and the perfect crystal, in our DFT code (80 atoms): 35 s on one H100.", "PBEsol single point of the cleaved cell, in our DFT code (80 atoms): 27 s on one H100.", "RPBE relaxation of the bulk, in our DFT code (2 atoms): 22 s on 16 vCPUs (AMD EPYC).", "RPBE single points of the bicrystal and the perfect crystal, in our DFT code (80 atoms): 31 s on one H100.", "RPBE single point of the cleaved cell, in our DFT code (80 atoms): 28 s on one H100.", "r²SCAN single points of the bicrystal and the perfect crystal, in our DFT code, 2 runs (76 to 156 atoms): 51 to 79 s each on one H100.", "search for the perfect crystal's weakest flat cut, on the learned potential PET-MAD (46 atoms): 18 s on 8 vCPUs (AMD EPYC).", "r²SCAN relaxation and single point of the cleaved cell, in our DFT code (46 atoms): 29 s on one H100."]}